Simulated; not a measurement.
{"material": "F-43m ZrCoBi(110) on Fm-3m Li₂Se(110)", "family": "junctions of semiconductors and insulators", "design": {"substrate": "Li2Se", "film": "ZrCoBi", "fit": 1}, "method": "One abrupt interface between two stoichiometric slabs in vacuum, at 0 K, with the film strained to the substrate. Indices are on the axes of each space group's standard setting. Each crystal was relaxed beforehand in r²SCAN+rVV10 in VASP. The learned potential PET-MAD ranked its faces and endings, and with D3 chose the arrangement, and but for magnetic metals and some other magnets set the film's thinning and inner displacements and each slab's far face, which DFT holds as they are. r²SCAN+rVV10 in our DFT code (PAW, 480 eV, dipole correction) relaxed up to 6 Å on each side of the interface, and the same atoms of each slab alone, for up to three pairs of endings. The values are those of the pair with the highest work of separation less the cost of its two cuts, which is the potential's less what the bare slabs gain in DFT. Band edges are those of the unstrained bulk crystals in HSE06, plus any spin–orbit shift from r²SCAN in VASP, lined up by the atoms' potentials in each slab's middle, and followed to the interface along any field there.", "check_against_measurements": {"summary": "The valence offsets were compared with published measurements on 103 pairs, whatever face was measured, and the conduction offsets on 40, many of them derived from measured gaps. They were 0.91 and 0.93 eV off (root mean square). Half of the valence offsets were within 0.38 eV, but 19 missed by over 1 eV, and the worst by 3.9 eV. Sorted afterwards, those with a face that is said to be made neutral by a partly filled plane, or with a warning of a field, did no better than predicting no change, and those with a gap of over 6 eV were about 1.2 eV off. The work and the dipole are unchecked. About a fifth of the library was added after this comparison: most of its magnets, ordered alloys and semimetals, every crystal of over 24 atoms, and those with Pr, Nd or a noble gas.", "properties": {"valence offset": {"bar": "missed, with a mean error in a change of 0.92 eV, against a bar of 0.35 and 1.76 for predicting no change", "least_change_taken_as_resolved": "0.95 eV"}, "conduction offset": {"bar": "missed, with a mean error in a change of 0.70 eV, against a bar of 0.35 and 1.42 for predicting no change", "least_change_taken_as_resolved": "0.95 eV"}}}, "known_limit": "Our DFT code often warns that a k-mesh, which is shifted off Γ, lacks the crystal's symmetry. For 107 bulk crystals with that warning, the HSE06 gaps were within 0.1 eV of VASP's. Its effect on the slabs is untested.", "warnings": ["Nothing tests how far the two crystals would react in time, or whether this interface could be grown. Other faces, endings or oxygen contents can give very different values."], "caution": "Some of these results are doubtful; see the notes after them.", "substrate": {"formula": "Li2Se", "space_group": "Fm-3m", "lattice_lengths_A": [5.954, 5.954, 5.954], "face": "(110)", "cells_in_the_ending": 1, "outer_planes_before_relaxing": "Li₂Se, Li₂Se at 2.1 Å", "on_the_relaxed_bare_face": "each element's outermost atom lies at a depth of 0.0 Å for Se and 0.1 Å for Li", "hse06_gap_eV": 3.68, "r2scan_rvv10_gap_without_spin_orbit_coupling_eV": 3.4, "spin_orbit_coupling_included": true, "bare_ionisation_energy_eV": 5.78, "bare_electron_affinity_eV": 2.1}, "film": {"formula": "ZrCoBi", "space_group": "F-43m", "lattice_lengths_A": [6.167, 6.167, 6.167], "face": "(110)", "cells_in_the_ending": 1, "outer_planes_before_relaxing": "ZrCoBi, ZrCoBi at 2.2 Å", "on_the_relaxed_bare_face": "each element's outermost atom lies at a depth of 0.0 Å for Bi, 0.5 Å for Zr and 0.5 Å for Co", "note": "The lattice lengths are the unstrained crystal's, and the bare levels the strained film's.", "hse06_gap_eV": 1.3, "r2scan_rvv10_gap_without_spin_orbit_coupling_eV": 1.14, "spin_orbit_coupling_included": true, "bare_ionisation_energy_eV": 4.45, "bare_electron_affinity_eV": 3.15}, "fit": "1 cell of ZrCoBi(110) on 1 of Li₂Se(110), with [1-10] along [1-10], in 25.1 Å² and 60 atoms; the film is strained by −3.5% and −3.5% in the plane and +3.0% along its normal", "values": {"valence_offset_eV": 2.75, "conduction_offset_eV": 0.37, "work_of_separation_J_per_m2": 1.25, "shortest_distance_across_A": 2.59, "interface_dipole_eV": 1.42, "alignment": "staggered (type II), with the lower conduction edge in Li₂Se and the higher valence edge in ZrCoBi"}, "standard_errors": {}, "definitions": {"valence_offset_eV": "The film's valence edge less the substrate's.", "conduction_offset_eV": "The film's conduction edge less the substrate's.", "work_of_separation_J_per_m2": "The energy to part the interface into two relaxed slabs, with the film still strained.", "shortest_distance_across_A": "The shortest distance between an atom of the substrate and one of the film.", "interface_dipole_eV": "How far joining raises the film's levels against the substrate's, from where a common vacuum level puts them."}, "search": ["the learned potential PET-MAD, with D3's dispersion, relaxed 32 placings, and has a work of separation of 1.40 J/m² for this one", "Li₂Se ends, before relaxing and in one cell of its face, in Li₂Se, Li₂Se at 2.1 Å", "ZrCoBi ends, before relaxing and in one cell of its face, in ZrCoBi, ZrCoBi at 2.2 Å"], "other_endings": [], "bonding": "shortest distance across 2.59 Å (Co–Se, the film's atom first); contacts within 1.17 times their covalent radii and 0.7 Å of both atoms' shortest: Co–Se 4.0 per nm² at 2.59 Å, Bi–Li 8.0 per nm² at 2.72–2.79 Å, Zr–Li 8.0 per nm² at 2.95–2.99 Å, Zr–Se 8.0 per nm² at 3.10–3.12 Å", "structure": {"cell_A": [[4.21, 0.0, 0.0], [0.0, 5.954, 0.0], [0.0, 0.0, 56.0]], "symbols": "Li Li Se Li Li Se Li Li Se Li Li Se Li Li Se Li Li Se Li Li Se Li Li Se Li Li Se Zr Co Bi Zr Co Bi Zr Co Bi Zr Co Bi Zr Co Bi Zr Co Bi Zr Co Bi Zr Co Bi Zr Co Bi Zr Co Bi Zr Co Bi", "substrate_atoms": 27, "positions_from_the_learned_potential_A": [[2.11, 1.32, 7.26], [2.11, 4.63, 7.25], [0.0, 5.95, 7.15], [0.0, 4.49, 9.24], [4.21, 1.46, 9.24], [2.11, 2.98, 9.2], [2.11, 1.49, 11.33], [2.11, 4.47, 11.33], [0.0, 5.95, 11.35], [0.0, 4.47, 13.43], [0.0, 1.49, 13.43], [2.1, 2.98, 13.43], [2.1, 1.49, 15.53], [2.1, 4.47, 15.53], [0.0, 0.0, 15.53], [0.0, 4.47, 17.64], [0.0, 1.49, 17.64], [2.1, 2.98, 17.64], [2.11, 1.48, 19.67], [2.11, 4.48, 19.67], [0.0, 0.0, 19.79], [0.01, 4.44, 21.77], [0.01, 1.49, 21.82], [2.11, 2.97, 21.78], [2.11, 1.54, 23.78], [2.12, 4.41, 23.76], [0.01, 0.01, 24.11], [2.13, 5.87, 48.45], [0.02, 1.36, 48.39], [2.13, 2.93, 48.85], [0.02, 2.84, 46.44], [2.13, 4.35, 46.36], [0.02, 5.83, 46.26], [2.13, 5.84, 44.07], [0.03, 1.35, 44.08], [2.13, 2.89, 44.14], [0.02, 2.85, 41.87], [2.13, 4.32, 41.87], [0.03, 5.85, 41.87], [2.13, 5.82, 39.63], [0.03, 1.34, 39.63], [2.13, 2.87, 39.63], [0.02, 2.85, 37.38], [2.13, 4.32, 37.38], [0.03, 5.85, 37.38], [2.13, 5.82, 35.13], [0.03, 1.34, 35.13], [2.13, 2.87, 35.13], [0.02, 2.85, 32.89], [2.13, 4.32, 32.89], [0.03, 5.85, 32.89], [2.13, 5.83, 30.68], [0.02, 1.35, 30.68], [2.13, 2.88, 30.64], [0.02, 2.83, 28.36], [2.13, 4.34, 28.42], [0.03, 5.83, 28.49], [2.13, 5.87, 26.3], [0.02, 1.31, 26.28], [2.12, 2.95, 26.13]], "relaxed_positions_A": [[2.11, 1.32, 7.26], [2.11, 4.63, 7.25], [0.0, 5.95, 7.15], [0.0, 4.49, 9.24], [4.21, 1.46, 9.24], [2.11, 2.98, 9.2], [2.11, 1.49, 11.33], [2.11, 4.47, 11.33], [0.0, 5.95, 11.35], [0.0, 4.47, 13.43], [0.0, 1.49, 13.43], [2.1, 2.98, 13.43], [2.1, 1.49, 15.53], [2.1, 4.47, 15.53], [0.0, 0.0, 15.53], [0.0, 4.47, 17.64], [0.0, 1.49, 17.64], [2.1, 2.98, 17.64], [2.11, 1.49, 19.72], [2.11, 4.48, 19.71], [0.0, 0.01, 19.76], [0.01, 4.48, 21.85], [0.01, 1.5, 21.87], [2.11, 2.99, 21.77], [2.11, 1.53, 23.84], [2.11, 4.42, 23.78], [0.01, 0.03, 24.07], [2.12, 5.85, 48.52], [0.02, 1.35, 48.46], [2.13, 2.92, 48.92], [0.02, 2.83, 46.51], [2.13, 4.34, 46.44], [0.02, 5.82, 46.34], [2.13, 5.83, 44.15], [0.02, 1.34, 44.15], [2.13, 2.88, 44.21], [0.02, 2.83, 41.95], [2.13, 4.31, 41.95], [0.02, 5.84, 41.95], [2.13, 5.81, 39.7], [0.02, 1.33, 39.7], [2.13, 2.86, 39.7], [0.02, 2.83, 37.46], [2.13, 4.31, 37.46], [0.02, 5.84, 37.46], [2.13, 5.81, 35.21], [0.02, 1.33, 35.21], [2.13, 2.86, 35.21], [0.02, 2.83, 32.96], [2.13, 4.31, 32.96], [0.02, 5.84, 32.96], [2.13, 5.82, 30.74], [0.02, 1.33, 30.73], [2.13, 2.87, 30.71], [0.02, 2.8, 28.43], [2.13, 4.33, 28.48], [0.02, 5.81, 28.54], [2.13, 5.87, 26.35], [0.02, 1.29, 26.33], [2.13, 2.95, 26.15]], "largest_force_eV_per_A": 0.055}, "notes_on_the_results": {"warnings": ["Alone, the slab of ZrCoBi has states deep in its gap, as a face that isn't fully reconstructed does. Its bare levels, the dipole and the work may therefore be far from a real surface's, and so may the line-up where the crystals hardly bond."]}, "run_times": ["structure search with the learned potential PET-MAD and D3 (60 atoms): 114 s on 16 vCPUs (AMD EPYC).", "r²SCAN+rVV10 potentials and edges of a bulk crystal in our DFT code, 2 runs (3 atoms): 6 to 9 s each on 16 vCPUs (AMD EPYC).", "HSE06 band edges of a bulk crystal in our DFT code, 2 runs (3 atoms): 5 to 12 s each on 16 vCPUs (AMD EPYC, Intel Xeon).", "r²SCAN+rVV10 relaxation of a slab in our DFT code, 3 runs (27 to 60 atoms): 21 to 191 s each on 16 vCPUs (AMD EPYC).", "r²SCAN+rVV10 single point of a slab in our DFT code, 3 runs (27 to 60 atoms): 15 to 95 s each on 16 vCPUs (AMD EPYC)."]}